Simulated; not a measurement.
{"series": "Sb clusters on θ-TaN(0001), with a full layer of NH in the places of the next N", "what_changes": "the number of atoms", "about": "These values are gathered from the members' own records, and the series may have further members that aren't given here. A pair of members is compared in the methods that have both. The methods disagree on it if two put it in opposite orders, each by more than any stated margin, and it's otherwise too close to tell if one is within that margin. Signs are counted likewise. A percentage is null where the mean size is within the margin. Agreement between methods doesn't show that they're right.", "quantities": [{"quantity": "binding of the last atom, against a lone adatom, in eV", "methods_and_checks": ["Slab DFT in our DFT code, on the lowest flat and heaped clusters that a search with learned potentials and DFT found. Each semilocal method relaxed those, and any hybrid's or VASP's values are single points. A positive binding is a gain. One that breaks or much stretches a bond of the slab counts as reacted, and is used only where no other was found, or where most clusters react. A cluster is heaped if an atom sits on top of others, or stands over 1.2 Å above one and clearly further from the slab, so an upright one counts. Any other is called flat, and can be tilted, puckered or even three-dimensional. Either may be a saddle. This method missed our own marks against measurements. In r²SCAN+rVV10, dimers' binding on metals had a median error of 47% (0.09 eV; always guessing the measured median gives 34%), too strong in 6 of 14, with the right sign in 10 of 11 changes over 0.1 eV. Lone atoms' binding, nearly all on metals, had a median error of 26% (0.53 eV; always guessing the measured median gives 15%), too strong in 21 of 26, with the right sign in 48 of 62 changes over 0.1 eV. Whether the flat cluster of six is the lower gave the observed wetting in 50 of 59 pairs, and wrongly said 'wets' in 9 and 'does not wet' in 0, while guessing that metals alone are wetted gets 50. No nitride, silica or passivated face was among these. The search can miss a form's lowest cluster, and the slab, its mesh or a sheet's cell can be too small. A search of twice the effort from another seed, on 25 random pairs whose surface mostly stays intact, ended over 0.1 eV lower for 8 of 129 structures and as much higher for 1 (by at most 1.2 eV, or 11% of that one's binding against free atoms). It found 6 forms that the first hadn't, and missed 3. With a denser mesh (and a metal one layer thicker) or a wider sheet, the binding per atom of 12 clusters of four against free atoms moved by at most 0.09 eV (2%). Heaped less flat moved by at most 0.11 eV (10% of its mean size), but for one case whose new search missed the lowest heap, by 2.0 eV."], "members": [{"member": "2 atoms", "note": "Its own record lists doubts.", "PBEsol": 1.48, "r²SCAN+rVV10": 1.57, "RPBE": 2.57}, {"member": "3 atoms", "note": "Its flat form's atoms differ in height by 1.2 Å, so that form isn't a level layer. Its own record lists doubts.", "PBEsol": 1.93, "r²SCAN+rVV10": 1.93}, {"member": "4 atoms", "note": "Its own record lists doubts.", "PBEsol": 2.64, "r²SCAN+rVV10": 2.63}], "agreement": {"margin": 0.05, "all methods": {"on_each_member's_sign": {"agree": 3, "disagree": 0}, "on_each_pair's_order": {"agree": 3, "disagree": 0}}, "r²SCAN+rVV10 against PBEsol": {"on_each_member's_sign": {"agree": 3, "disagree": 0}, "on_each_pair's_order": {"agree": 3, "disagree": 0}, "mean_difference": 0.0267, "mean_absolute_difference_as_percent_of_the_mean_size": 1.7, "mean_absolute_difference_in_changes_between_members_as_percent_of_their_mean_size": 8.6}}}, {"quantity": "heaped less flat, for the whole cluster (positive if flat is lower), in eV", "methods_and_checks": ["Slab DFT in our DFT code, on the lowest flat and heaped clusters that a search with learned potentials and DFT found. Each semilocal method relaxed those, and any hybrid's or VASP's values are single points. A positive binding is a gain. One that breaks or much stretches a bond of the slab counts as reacted, and is used only where no other was found, or where most clusters react. A cluster is heaped if an atom sits on top of others, or stands over 1.2 Å above one and clearly further from the slab, so an upright one counts. Any other is called flat, and can be tilted, puckered or even three-dimensional. Either may be a saddle. This method missed our own marks against measurements. In r²SCAN+rVV10, dimers' binding on metals had a median error of 47% (0.09 eV; always guessing the measured median gives 34%), too strong in 6 of 14, with the right sign in 10 of 11 changes over 0.1 eV. Lone atoms' binding, nearly all on metals, had a median error of 26% (0.53 eV; always guessing the measured median gives 15%), too strong in 21 of 26, with the right sign in 48 of 62 changes over 0.1 eV. Whether the flat cluster of six is the lower gave the observed wetting in 50 of 59 pairs, and wrongly said 'wets' in 9 and 'does not wet' in 0, while guessing that metals alone are wetted gets 50. No nitride, silica or passivated face was among these. The search can miss a form's lowest cluster, and the slab, its mesh or a sheet's cell can be too small. A search of twice the effort from another seed, on 25 random pairs whose surface mostly stays intact, ended over 0.1 eV lower for 8 of 129 structures and as much higher for 1 (by at most 1.2 eV, or 11% of that one's binding against free atoms). It found 6 forms that the first hadn't, and missed 3. With a denser mesh (and a metal one layer thicker) or a wider sheet, the binding per atom of 12 clusters of four against free atoms moved by at most 0.09 eV (2%). Heaped less flat moved by at most 0.11 eV (10% of its mean size), but for one case whose new search missed the lowest heap, by 2.0 eV."], "members": [{"member": "3 atoms", "note": "Its flat form's atoms differ in height by 1.2 Å, so that form isn't a level layer. Its own record lists doubts.", "PBEsol": 0.43, "r²SCAN+rVV10": 0.35}, {"member": "4 atoms", "note": "Its own record lists doubts.", "PBEsol": -1.6, "r²SCAN+rVV10": -1.42, "RPBE": -1.58}], "agreement": {"margin": 0.05, "all methods": {"on_each_member's_sign": {"agree": 2, "disagree": 0}, "on_each_pair's_order": {"agree": 1, "disagree": 0}}, "r²SCAN+rVV10 against PBEsol": {"on_each_member's_sign": {"agree": 2, "disagree": 0}, "on_each_pair's_order": {"agree": 1, "disagree": 0}, "mean_difference": 0.05, "mean_absolute_difference_as_percent_of_the_mean_size": 12.8, "mean_absolute_difference_in_changes_between_members_as_percent_of_their_mean_size": 12.8}}}]}